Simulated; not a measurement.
{"material": "P-3m1 SnSe₂(0001) on P6₃/mmc WS₂(0001)", "family": "junctions of semiconductors and insulators", "design": {"substrate": "WS2", "film": "SnSe2", "fit": 1}, "method": "One abrupt interface between two stoichiometric slabs in vacuum, at 0 K, with the film strained to the substrate. Indices are on the axes of each space group's standard setting. Each crystal was relaxed beforehand in r²SCAN+rVV10 in VASP. The learned potential PET-MAD ranked its faces and endings, and with D3 chose the arrangement, and but for magnetic metals and some other magnets set the film's thinning and inner displacements and each slab's far face, which DFT holds as they are. r²SCAN+rVV10 in our DFT code (PAW, 480 eV, dipole correction) relaxed up to 6 Å on each side of the interface, and the same atoms of each slab alone, for up to three pairs of endings. The values are those of the pair with the highest work of separation less the cost of its two cuts, which is the potential's less what the bare slabs gain in DFT. Band edges are those of the unstrained bulk crystals in HSE06, plus any spin–orbit shift from r²SCAN in VASP, lined up by the atoms' potentials in each slab's middle, and followed to the interface along any field there.", "check_against_measurements": {"summary": "The valence offsets were compared with published measurements on 103 pairs, whatever face was measured, and the conduction offsets on 40, many of them derived from measured gaps. They were 0.91 and 0.93 eV off (root mean square). Half of the valence offsets were within 0.38 eV, but 19 missed by over 1 eV, and the worst by 3.9 eV. Sorted afterwards, those with a face that is said to be made neutral by a partly filled plane, or with a warning of a field, did no better than predicting no change, and those with a gap of over 6 eV were about 1.2 eV off. The work and the dipole are unchecked. About a fifth of the library was added after this comparison: most of its magnets, ordered alloys and semimetals, every crystal of over 24 atoms, and those with Pr, Nd or a noble gas.", "properties": {"valence offset": {"bar": "missed, with a mean error in a change of 0.92 eV, against a bar of 0.35 and 1.76 for predicting no change", "least_change_taken_as_resolved": "0.95 eV"}, "conduction offset": {"bar": "missed, with a mean error in a change of 0.70 eV, against a bar of 0.35 and 1.42 for predicting no change", "least_change_taken_as_resolved": "0.95 eV"}}}, "warnings": ["Nothing tests how far the two crystals would react in time, or whether this interface could be grown. Other faces, endings or oxygen contents can give very different values."], "substrate": {"formula": "WS2", "space_group": "P6_3/mmc", "lattice_lengths_A": [3.167, 3.167, 12.419], "face": "(0001)", "cells_in_the_ending": 1, "outer_planes_before_relaxing": "S, W at 1.6 Å", "on_the_relaxed_bare_face": "each element's outermost atom lies at a depth of 0.0 Å for S and 1.6 Å for W", "hse06_gap_eV": 1.5, "r2scan_rvv10_gap_without_spin_orbit_coupling_eV": 1.11, "spin_orbit_coupling_included": true, "bare_ionisation_energy_eV": 5.46, "bare_electron_affinity_eV": 3.95}, "film": {"formula": "SnSe2", "space_group": "P-3m1", "lattice_lengths_A": [3.835, 3.835, 6.22], "face": "(0001)", "cells_in_the_ending": 1, "outer_planes_before_relaxing": "Se, Sn at 1.6 Å", "on_the_relaxed_bare_face": "each element's outermost atom lies at a depth of 0.0 Å for Se and 1.6 Å for Sn", "note": "The lattice lengths are the unstrained crystal's, and the bare levels the strained film's.", "hse06_gap_eV": 1.27, "r2scan_rvv10_gap_without_spin_orbit_coupling_eV": 0.89, "spin_orbit_coupling_included": true, "bare_ionisation_energy_eV": 6.24, "bare_electron_affinity_eV": 4.97}, "fit": "3 cells of SnSe₂(0001) on 4 of WS₂(0001), with [01-10] along [11-20], in 34.8 Å² and 84 atoms; the film is strained by −4.6% and −4.6% in the plane and +4.5% along its normal", "values": {"valence_offset_eV": -0.82, "conduction_offset_eV": -1.06, "work_of_separation_J_per_m2": 0.28, "shortest_distance_across_A": 3.48, "interface_dipole_eV": -0.04, "alignment": "staggered (type II), with the lower conduction edge in SnSe₂ and the higher valence edge in WS₂"}, "standard_errors": {}, "definitions": {"valence_offset_eV": "The film's valence edge less the substrate's.", "conduction_offset_eV": "The film's conduction edge less the substrate's.", "work_of_separation_J_per_m2": "The energy to part the interface into two relaxed slabs, with the film still strained.", "shortest_distance_across_A": "The shortest distance between an atom of the substrate and one of the film.", "interface_dipole_eV": "How far joining raises the film's levels against the substrate's, from where a common vacuum level puts them."}, "search": ["the learned potential PET-MAD, with D3's dispersion, relaxed 32 placings, and has a work of separation of 0.35 J/m² for this one", "WS₂ ends, before relaxing and in one cell of its face, in S, W at 1.6 Å", "SnSe₂ ends, before relaxing and in one cell of its face, in Se, Sn at 1.6 Å"], "other_endings": [], "bonding": "shortest distance across 3.48 Å (Se–S, the film's atom first); contacts within 1.17 times their covalent radii and 0.7 Å of both atoms' shortest: none", "structure": {"cell_A": [[6.335, 0.0, 0.0], [-3.167, 5.486, 0.0], [0.0, 0.0, 61.44]], "symbols": "S W S S W S S W S S W S S W S S W S S W S S W S S W S S W S S W S S W S S W S S W S S W S S W S Se Sn Se Se Sn Se Se Sn Se Se Sn Se Se Sn Se Se Sn Se Se Sn Se Se Sn Se Se Sn Se Se Sn Se Se Sn Se Se Sn Se", "substrate_atoms": 48, "positions_from_the_learned_potential_A": [[1.58, 0.91, 6.9], [-0.0, 1.83, 8.46], [1.58, 0.91, 10.02], [-0.0, 1.83, 13.07], [1.58, 0.91, 14.63], [-0.0, 1.83, 16.2], [1.58, 0.91, 19.28], [-0.0, 1.83, 20.84], [1.58, 0.91, 22.4], [0.0, 1.83, 25.45], [1.58, 0.91, 27.02], [0.0, 1.83, 28.59], [0.0, 3.66, 6.9], [-1.58, 4.57, 8.46], [0.0, 3.66, 10.02], [-1.58, 4.57, 13.07], [-0.0, 3.66, 14.63], [-1.58, 4.57, 16.2], [-0.0, 3.66, 19.28], [-1.58, 4.57, 20.84], [-0.0, 3.66, 22.4], [-1.58, 4.57, 25.45], [0.01, 3.66, 27.02], [-1.58, 4.56, 28.58], [4.75, 0.91, 6.9], [3.17, 1.83, 8.46], [4.75, 0.91, 10.02], [3.17, 1.83, 13.07], [4.75, 0.91, 14.63], [3.17, 1.83, 16.2], [4.75, 0.91, 19.28], [3.17, 1.83, 20.84], [4.75, 0.91, 22.4], [3.17, 1.83, 25.45], [4.75, 0.92, 27.02], [3.16, 1.83, 28.58], [3.17, 3.66, 6.9], [1.58, 4.57, 8.46], [3.17, 3.66, 10.02], [1.58, 4.57, 13.07], [3.17, 3.66, 14.63], [1.58, 4.57, 16.2], [3.17, 3.66, 19.28], [1.58, 4.57, 20.84], [3.17, 3.66, 22.4], [1.59, 4.57, 25.45], [3.17, 3.66, 27.02], [1.59, 4.58, 28.58], [3.21, 3.64, 54.54], [-1.01, 3.64, 52.92], [4.27, 1.82, 51.29], [3.21, 3.64, 48.1], [-1.02, 3.64, 46.46], [4.26, 1.81, 44.83], [3.21, 3.64, 41.6], [-1.02, 3.64, 39.97], [4.26, 1.81, 38.33], [3.21, 3.63, 35.15], [-1.01, 3.63, 33.52], [4.27, 1.81, 31.9], [0.04, 5.47, 54.54], [2.15, 5.47, 52.92], [1.1, 3.64, 51.29], [0.04, 5.47, 48.1], [2.15, 5.47, 46.46], [1.09, 3.64, 44.83], [0.04, 5.47, 41.6], [2.15, 5.47, 39.97], [1.09, 3.64, 38.33], [0.04, 5.46, 35.15], [2.15, 5.46, 33.53], [1.1, 3.63, 31.9], [0.04, 1.81, 54.54], [2.15, 1.82, 52.92], [-2.07, 5.47, 51.29], [0.04, 1.81, 48.1], [2.15, 1.81, 46.46], [-2.07, 5.47, 44.83], [0.04, 1.81, 41.6], [2.15, 1.81, 39.97], [-2.07, 5.47, 38.33], [0.04, 1.81, 35.16], [2.15, 1.8, 33.53], [-2.08, 5.47, 31.9]], "relaxed_positions_A": [[1.58, 0.91, 6.9], [-0.0, 1.83, 8.46], [1.58, 0.91, 10.02], [0.0, 1.83, 13.07], [1.58, 0.91, 14.63], [0.0, 1.83, 16.2], [1.58, 0.91, 19.28], [0.0, 1.83, 20.84], [1.58, 0.91, 22.4], [0.0, 1.83, 25.45], [1.58, 0.91, 27.02], [0.0, 1.83, 28.59], [0.0, 3.66, 6.9], [-1.58, 4.57, 8.46], [0.0, 3.66, 10.02], [-1.58, 4.57, 13.07], [0.0, 3.66, 14.63], [-1.58, 4.57, 16.2], [0.0, 3.66, 19.28], [-1.58, 4.57, 20.84], [0.0, 3.66, 22.4], [-1.58, 4.57, 25.45], [0.01, 3.66, 27.02], [-1.58, 4.56, 28.58], [4.75, 0.91, 6.9], [3.17, 1.83, 8.46], [4.75, 0.91, 10.02], [3.17, 1.83, 13.07], [4.75, 0.91, 14.63], [3.17, 1.83, 16.2], [4.75, 0.91, 19.28], [3.17, 1.83, 20.84], [4.75, 0.91, 22.4], [3.17, 1.83, 25.45], [4.75, 0.92, 27.02], [3.16, 1.83, 28.58], [3.17, 3.66, 6.9], [1.58, 4.57, 8.46], [3.17, 3.66, 10.02], [1.58, 4.57, 13.07], [3.17, 3.66, 14.63], [1.58, 4.57, 16.2], [3.17, 3.66, 19.28], [1.58, 4.57, 20.84], [3.17, 3.66, 22.4], [1.59, 4.57, 25.45], [3.17, 3.66, 27.02], [1.59, 4.58, 28.58], [3.21, 3.64, 54.54], [-1.01, 3.64, 52.92], [4.27, 1.82, 51.29], [3.21, 3.64, 48.1], [-1.02, 3.64, 46.46], [4.26, 1.81, 44.83], [3.21, 3.64, 41.6], [-1.02, 3.64, 39.97], [4.26, 1.81, 38.33], [3.21, 3.63, 35.15], [-1.01, 3.63, 33.52], [4.27, 1.81, 31.9], [0.04, 5.47, 54.54], [2.15, 5.47, 52.92], [1.1, 3.64, 51.29], [0.04, 5.47, 48.1], [2.15, 5.47, 46.46], [1.09, 3.64, 44.83], [0.04, 5.47, 41.6], [2.15, 5.47, 39.97], [1.09, 3.64, 38.33], [0.04, 5.46, 35.15], [2.15, 5.46, 33.53], [1.1, 3.63, 31.9], [0.04, 1.81, 54.54], [2.15, 1.82, 52.92], [-2.07, 5.47, 51.29], [0.04, 1.81, 48.1], [2.15, 1.81, 46.46], [-2.07, 5.47, 44.83], [0.04, 1.81, 41.6], [2.15, 1.81, 39.97], [-2.07, 5.47, 38.33], [0.04, 1.81, 35.16], [2.15, 1.8, 33.53], [-2.08, 5.47, 31.9]], "largest_force_eV_per_A": 0.048}, "run_times": ["structure search with the learned potential PET-MAD and D3 (84 atoms): 89 s on 16 vCPUs (AMD EPYC).", "r²SCAN+rVV10 potentials and edges of a bulk crystal in our DFT code, 2 runs (3 to 6 atoms): 5 to 7 s each on 16 vCPUs (AMD EPYC, Intel Xeon).", "HSE06 band edges of a bulk crystal in our DFT code, 2 runs (3 to 6 atoms): 6 to 10 s each on 16 vCPUs (AMD EPYC).", "r²SCAN+rVV10 relaxation of a slab in our DFT code, 3 runs (36 to 84 atoms): 27 to 123 s each on 16 vCPUs (AMD EPYC, Intel Xeon).", "r²SCAN+rVV10 single point of a slab in our DFT code, 3 runs (36 to 84 atoms): 40 to 110 s each on 16 vCPUs (Intel Xeon)."]}